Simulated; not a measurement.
{"formula": "Ta4Mn2N", "space_group": "Fd-3m", "property": "a calculation that gave no result", "of": {"calculation": "magnetocrystalline anisotropy", "settings": {"functional": "r2SCAN", "self-consistent": false}}, "method": {"name": "magnetocrystalline anisotropy, for the crystal as relaxed in r²SCAN", "program": "dft"}, "notes": ["The remaining notes are on the crystal's structure and ground state.", "r²SCAN can give a metal moments that are too large, or that the real one lacks, and can choose the wrong order."], "caution": "The crystal's structure or ground state is in some doubt; see the notes after the results.", "structure": {"origin_choice": 2, "cell": {"a": 11.674}, "sites": [["Ta", "16c", 0, 0, 0], ["Ta", "48f", 0.4372, 0.125, 0.125], ["Mn", "32e", 0.2084, 0.2084, 0.2084], ["N", "16d", 0.5, 0.5, 0.5]], "relaxed_in": "r²SCAN", "starting_structure": "a guess, made by putting other elements into another crystal's structure, and relaxing or resizing it with learned potentials"}, "ground_state": {"method": "r²SCAN", "program": "dft", "energy_above_hull_meV_per_atom": 15, "magnetic_order": "antiferromagnetic"}, "notes_on_the_results": {"notes": ["The anisotropy is not settled, since the spins' response to spin–orbit coupling comes out unstable. An unstable response may be the method's fault, or the calculated collinear order may be no minimum.", "The remaining notes are on the crystal's structure and ground state.", "In its magnetic order, a distortion strains the crystal by up to 0.4%, which is averaged out in the structure that is given."]}, "run_times": {"this_calculation": ["r²SCAN single point with force-theorem magnetic anisotropy, stopped by an error, 3 runs (28 atoms, 5×5×5 k-mesh, spin-polarised): 83 s to 4.5 min each on 16 vCPUs (AMD EPYC), summing to 7.8 min."]}}